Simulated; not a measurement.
{"material": "amorphous As₃₄Ge₂₃Se₂₃.₆S₁₉.₄", "family": "chalcogenide glasses", "design": {"Ge": 23, "As": 34, "Sb": 0, "Si": 0, "Ga": 0, "chalcogens": {"Se": 55, "S": 45}}, "nominal_atomic_percent": {"As": 34, "Ge": 23, "Se": 23.65, "S": 19.35}, "method": "One small cell of this glass, which a learned potential quenched from the melt. r²SCAN-D3 in the DFT code relaxed the atoms without spin, in a cell whose volume the potential had set, and HSE06 was run on the result. A gap lies between a cell's highest filled and lowest empty levels at Γ. The gap without tail states leaves about four orbitals per hundred atoms out of each band. The formation energy is from the elements' crystals, with no correction. The quench is many orders of magnitude faster than any real melt's, and the glass has no hydrogen or pores, so a deposited film may be denser or lighter. This composition may crystallise or unmix when it is really melted. In tests r²SCAN-D3 lowered the potential's resting cells by 20 to 75 meV/atom, so the potential's structures are approximate.", "check_against_measurements": "None of these values has been checked against measurements.", "atoms_in_the_cell": {"As": 28, "Ge": 19, "S": 16, "Se": 20}, "shows_crystalline_order": false, "formation_energy_ev_per_atom": -0.08, "r2scan_gap_ev": 0.849, "r2scan_gap_without_tail_states_ev": 1.6, "hse06_gap_ev": 1.245, "hse06_gap_without_tail_states_ev": 2.06, "relaxation": {"converged": true, "steps": 28, "energy_change_ev": -3.343, "largest_force_left_ev_per_angstrom": 0.052}, "structure_from_the_learned_potential": {"cubic_cell_side_angstrom": 13.256, "positions_angstrom": {"As": [[4.359, 1.489, 4.615], [3.484, 3.888, 12.733], [12.454, 12.627, 10.238], [7.222, 2.539, 11.432], [11.985, 3.805, 11.827], [6.751, 8.54, 2.728], [9.991, 2.434, 9.079], [12.353, 1.607, 9.083], [3.321, 11.785, 6.708], [13.095, 6.248, 2.763], [2.62, 11.836, 0.768], [1.685, 12.542, 9.962], [5.744, 0.567, 11.046], [0.268, 10.567, 2.022], [8.643, 9.708, 6.989], [1.309, 7.08, 11.454], [4.628, 0.152, 1.227], [3.497, 12.411, 4.323], [0.677, 2.951, 10.528], [10.903, 4.686, 9.798], [4.572, 7.755, 1.756], [1.845, 0.175, 12.259], [12.634, 0.49, 12.448], [8.105, 6.596, 3.433], [6.195, 12.216, 12.972], [3.903, 6.019, 3.394], [12.884, 1.897, 6.627], [5.874, 11.5, 4.011]], "Ge": [[8.501, 6.795, 8.979], [5.541, 5.07, 9.892], [10.918, 0.313, 2.525], [3.576, 8.075, 4.742], [4.042, 3.903, 1.921], [9.58, 12.403, 4.341], [12.138, 10.181, 5.891], [1.143, 4.656, 8.825], [4.008, 1.468, 12.505], [5.398, 10.586, 6.262], [3.676, 4.428, 6.394], [8.938, 10.781, 1.071], [11.95, 12.044, 0.837], [2.114, 10.281, 10.765], [13.061, 5.716, 12.898], [9.213, 7.472, 5.538], [11.267, 2.957, 3.797], [2.044, 9.733, 7.212], [6.153, 5.227, 4.05]], "S": [[12.82, 1.509, 3.143], [9.183, 5.676, 10.82], [8.084, 12.85, 0.831], [0.794, 4.681, 1.409], [1.661, 8.003, 5.832], [10.77, 2.307, 5.916], [6.284, 7.048, 9.156], [13.235, 10.274, 7.845], [6.049, 4.566, 6.157], [3.458, 5.042, 8.79], [5.313, 8.341, 6.093], [11.43, 5.168, 3.901], [5.292, 5.118, 12.142], [3.453, 9.393, 2.925], [6.761, 3.292, 9.309], [10.649, 10.65, 12.922]], "Se": [[9.237, 5.608, 7.055], [0.086, 11.463, 4.217], [2.623, 2.43, 3.177], [9.533, 10.254, 3.307], [3.685, 10.234, 12.566], [6.861, 11.022, 8.038], [10.317, 11.667, 6.626], [3.28, 9.016, 9.13], [7.341, 0.002, 4.717], [6.342, 3.461, 2.421], [0.172, 6.739, 9.365], [0.205, 9.242, 11.679], [9.652, 8.894, 8.985], [9.343, 1.418, 11.133], [0.34, 4.223, 6.639], [7.516, 8.983, 0.481], [3.564, 1.956, 6.81], [9.598, 2.323, 2.25], [11.715, 7.126, 0.971], [11.596, 7.966, 5.256]]}}, "structure_relaxed_by_dft": {"cubic_cell_side_angstrom": 13.256, "positions_angstrom": {"As": [[4.575, 1.468, 4.968], [2.75, 3.711, 12.627], [12.365, 12.574, 10.1], [6.93, 2.463, 11.467], [12.181, 3.678, 11.737], [6.836, 8.593, 2.835], [9.813, 2.275, 8.993], [12.2, 1.6, 9.035], [3.653, 11.771, 6.754], [12.601, 6.642, 2.496], [2.293, 11.531, 0.881], [1.618, 12.618, 10.0], [5.48, 0.448, 11.217], [0.202, 10.26, 1.55], [9.105, 9.781, 7.661], [1.103, 7.206, 11.366], [4.714, 0.639, 1.569], [3.833, 12.435, 4.339], [1.139, 3.052, 10.721], [10.888, 4.449, 9.715], [4.802, 7.639, 1.761], [1.676, 13.233, 12.383], [12.53, 0.526, 12.311], [8.185, 6.755, 3.797], [5.986, 12.407, 0.072], [3.999, 5.962, 3.411], [12.754, 1.79, 6.538], [6.234, 11.617, 4.046]], "Ge": [[8.36, 6.544, 9.343], [5.115, 4.966, 9.848], [11.176, 0.357, 2.387], [3.708, 7.984, 4.671], [4.977, 3.24, 1.643], [9.727, 12.549, 4.106], [12.281, 10.335, 5.575], [1.264, 4.696, 8.94], [3.737, 1.416, 12.718], [5.704, 10.579, 6.244], [3.507, 4.299, 6.071], [8.844, 10.804, 1.008], [11.918, 11.99, 0.622], [1.96, 10.294, 10.668], [12.798, 5.832, 12.734], [8.981, 7.821, 5.986], [11.538, 3.019, 3.543], [2.234, 9.818, 7.1], [6.221, 5.29, 4.265]], "S": [[13.054, 1.39, 3.163], [9.141, 5.219, 10.966], [8.022, 12.893, 0.942], [0.792, 5.358, 1.316], [1.834, 7.998, 5.861], [10.751, 2.453, 5.634], [6.184, 6.93, 9.719], [0.181, 10.586, 7.536], [5.855, 4.317, 6.221], [3.411, 5.345, 8.372], [5.474, 8.34, 5.991], [11.838, 5.155, 4.037], [4.392, 5.099, 11.944], [3.543, 9.254, 2.803], [6.293, 3.132, 9.368], [10.422, 10.817, 12.707]], "Se": [[8.943, 5.735, 7.198], [0.508, 11.163, 3.832], [3.244, 2.69, 3.358], [9.686, 10.336, 3.191], [3.458, 10.224, 12.524], [6.98, 10.738, 8.214], [10.922, 12.207, 6.132], [3.219, 9.032, 9.148], [7.631, 0.21, 4.788], [7.082, 3.664, 2.786], [0.114, 6.736, 9.246], [13.193, 9.295, 11.491], [9.493, 8.589, 9.677], [9.011, 1.218, 10.997], [0.018, 4.171, 6.981], [7.543, 8.914, 0.537], [3.211, 1.939, 6.859], [10.114, 2.413, 1.755], [10.986, 6.792, 0.678], [11.463, 8.097, 5.638]]}}, "run_times": ["a learned potential's quench at 0.5 K/ps in LAMMPS, 4 melts to a run, 4 runs (400 to 401 atoms): 4,633 to 7,018 s each on 4 vCPUs (AMD EPYC, Intel Xeon).", "a learned potential's quench of 6 small cells in LAMMPS (82 atoms): 343 s on 4 vCPUs (AMD EPYC).", "r²SCAN-D3 relaxation, 6 runs (82 to 83 atoms): 80 to 618 s each on 16 vCPUs (AMD EPYC, Intel Xeon).", "r²SCAN-D3 single point, 6 runs (82 to 83 atoms): 14 to 28 s each on 16 vCPUs (AMD EPYC, Intel Xeon).", "HSE06 single point, 6 runs (82 to 83 atoms): 29 to 64 s each on 16 vCPUs (AMD EPYC, Intel Xeon)."]}